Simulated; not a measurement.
{"material": "I-42d CuAlTe₂(110) on Pm-3m CsCl(110)", "family": "junctions of semiconductors and insulators", "design": {"substrate": "CsCl", "film": "CuAlTe2", "fit": 1}, "method": "One abrupt interface between two stoichiometric slabs in vacuum, at 0 K, with the film strained to the substrate. Indices are on the axes of each space group's standard setting. Each crystal was relaxed beforehand in r²SCAN+rVV10 in VASP. The learned potential PET-MAD ranked its faces and endings, and with D3 chose the arrangement, and but for magnetic metals and some other magnets set the film's thinning and inner displacements and each slab's far face, which DFT holds as they are. r²SCAN+rVV10 in our DFT code (PAW, 480 eV, dipole correction) relaxed up to 6 Å on each side of the interface, and the same atoms of each slab alone, for up to three pairs of endings. The values are those of the pair with the highest work of separation less the cost of its two cuts, which is the potential's less what the bare slabs gain in DFT. Band edges are those of the unstrained bulk crystals in HSE06, plus any spin–orbit shift from r²SCAN in VASP, lined up by the atoms' potentials in each slab's middle, and followed to the interface along any field there.", "check_against_measurements": {"summary": "The valence offsets were compared with published measurements on 103 pairs, whatever face was measured, and the conduction offsets on 40, many of them derived from measured gaps. They were 0.91 and 0.93 eV off (root mean square). Half of the valence offsets were within 0.38 eV, but 19 missed by over 1 eV, and the worst by 3.9 eV. Sorted afterwards, those with a face that is said to be made neutral by a partly filled plane, or with a warning of a field, did no better than predicting no change, and those with a gap of over 6 eV were about 1.2 eV off. The work and the dipole are unchecked. About a fifth of the library was added after this comparison: most of its magnets, ordered alloys and semimetals, every crystal of over 24 atoms, and those with Pr, Nd or a noble gas.", "properties": {"valence offset": {"bar": "missed, with a mean error in a change of 0.92 eV, against a bar of 0.35 and 1.76 for predicting no change", "least_change_taken_as_resolved": "0.95 eV"}, "conduction offset": {"bar": "missed, with a mean error in a change of 0.70 eV, against a bar of 0.35 and 1.42 for predicting no change", "least_change_taken_as_resolved": "0.95 eV"}}}, "known_limit": "Our DFT code often warns that a k-mesh, which is shifted off Γ, lacks the crystal's symmetry. For 107 bulk crystals with that warning, the HSE06 gaps were within 0.1 eV of VASP's. Its effect on the slabs is untested.", "warnings": ["Nothing tests how far the two crystals would react in time, or whether this interface could be grown. Other faces, endings or oxygen contents can give very different values."], "caution": "Some of these results are doubtful; see the notes after them.", "substrate": {"formula": "CsCl", "space_group": "Pm-3m", "lattice_lengths_A": [4.092, 4.092, 4.092], "face": "(110)", "cells_in_the_ending": 1, "outer_planes_before_relaxing": "CsCl, CsCl at 2.9 Å", "on_the_relaxed_bare_face": "each element's outermost atom lies at a depth of 0.0 Å for Cs and 0.0 Å for Cl", "hse06_gap_eV": 6.59, "r2scan_rvv10_gap_without_spin_orbit_coupling_eV": 5.82, "spin_orbit_coupling_included": true, "bare_ionisation_energy_eV": 6.48, "bare_electron_affinity_eV": -0.11}, "film": {"formula": "CuAlTe2", "space_group": "I-42d", "lattice_lengths_A": [6.017, 6.017, 11.96], "face": "(110)", "cells_in_the_ending": 1, "outer_planes_before_relaxing": "CuAlTe₂, CuAlTe₂ at 2.2 Å", "on_the_relaxed_bare_face": "each element's outermost atom lies at a depth of 0.0 Å for Te, 1.2 Å for Cu and 1.2 Å for Al", "note": "The lattice lengths are the unstrained crystal's, and the bare levels the strained film's.", "hse06_gap_eV": 2.11, "r2scan_rvv10_gap_without_spin_orbit_coupling_eV": 1.69, "spin_orbit_coupling_included": true, "bare_ionisation_energy_eV": 5.24, "bare_electron_affinity_eV": 3.13}, "fit": "1 cell of CuAlTe₂(110) on 2 of CsCl(110), with [1-1-1] along [1-11], in 47.4 Å² and 64 atoms; the film is strained by −3.2% and −3.8% in the plane and +3.0% along its normal", "values": {"valence_offset_eV": 4.4, "conduction_offset_eV": -0.08, "work_of_separation_J_per_m2": 0.31, "shortest_distance_across_A": 2.26, "interface_dipole_eV": 3.16, "alignment": "between types I and II, as the two conduction edges are nearly level"}, "standard_errors": {}, "definitions": {"valence_offset_eV": "The film's valence edge less the substrate's.", "conduction_offset_eV": "The film's conduction edge less the substrate's.", "work_of_separation_J_per_m2": "The energy to part the interface into two relaxed slabs, with the film still strained.", "shortest_distance_across_A": "The shortest distance between an atom of the substrate and one of the film.", "interface_dipole_eV": "How far joining raises the film's levels against the substrate's, from where a common vacuum level puts them."}, "search": ["the learned potential PET-MAD, with D3's dispersion, relaxed 32 placings, and has a work of separation of 0.34 J/m² for this one", "CsCl ends, before relaxing and in one cell of its face, in CsCl, CsCl at 2.9 Å", "CuAlTe₂ ends, before relaxing and in one cell of its face, in CuAlTe₂, CuAlTe₂ at 2.2 Å"], "other_endings": [], "bonding": "shortest distance across 2.26 Å (Al–Cl, the film's atom first); contacts within 1.17 times their covalent radii and 0.7 Å of both atoms' shortest: Al–Cl 2.1 per nm² at 2.26 Å, Te–Cs 8.4 per nm² at 3.63–4.22 Å, Cu–Cs 2.1 per nm² at 4.21 Å", "structure": {"cell_A": [[4.092, 5.788, 0.0], [-4.092, 5.788, 0.0], [0.0, 0.0, 53.76]], "symbols": "Cs Cl Cs Cl Cs Cl Cs Cl Cs Cl Cs Cl Cs Cl Cs Cl Cs Cl Cs Cl Cs Cl Cs Cl Cs Cl Cs Cl Te Cu Al Te Te Cu Al Te Te Cu Al Te Te Cu Al Te Te Cu Al Te Te Cu Al Te Te Cu Al Te Te Cu Al Te Te Cu Al Te", "substrate_atoms": 28, "positions_from_the_learned_potential_A": [[0.0, 5.79, 7.37], [-2.05, 8.68, 7.39], [0.01, 2.9, 10.26], [2.04, 5.79, 10.23], [0.0, 0.0, 13.17], [2.05, 2.89, 13.17], [-0.0, 2.89, 16.06], [-2.05, 5.79, 16.06], [0.0, 0.0, 18.95], [-2.05, 8.68, 18.95], [-0.06, 2.9, 21.74], [-2.06, 5.91, 22.0], [4.03, 5.83, 24.9], [-0.98, 8.59, 26.56], [-4.09, 5.79, 7.37], [2.05, 8.68, 7.39], [0.01, 8.69, 10.26], [-2.05, 5.79, 10.23], [0.0, 5.79, 13.17], [-2.05, 2.89, 13.17], [-0.0, 8.68, 16.06], [2.05, 5.79, 16.06], [0.0, 5.79, 18.95], [2.05, 8.68, 18.95], [0.08, 8.65, 21.85], [2.03, 5.64, 21.97], [-0.04, 5.66, 25.07], [-1.92, 2.86, 24.52], [-2.51, 5.5, 46.0], [-0.38, 4.35, 45.21], [-0.63, 10.25, 45.17], [1.51, 5.43, 46.39], [-0.49, 2.38, 43.69], [1.74, 6.35, 44.01], [-2.39, 6.76, 43.74], [-0.24, 8.17, 43.67], [1.67, 5.3, 41.61], [-0.4, 9.56, 41.53], [-0.44, 3.79, 41.52], [-2.5, 5.34, 41.52], [-0.45, 8.19, 39.39], [-2.46, 6.66, 39.36], [1.65, 6.68, 39.35], [-0.37, 2.42, 39.32], [-2.41, 5.31, 37.2], [-0.41, 3.77, 37.15], [-0.4, 9.57, 37.17], [1.6, 5.3, 37.13], [-0.45, 2.4, 35.0], [1.63, 6.66, 34.98], [-2.45, 6.68, 34.97], [-0.37, 8.21, 34.93], [1.67, 5.34, 32.82], [-0.42, 9.58, 32.78], [-0.39, 3.79, 32.81], [-2.48, 5.3, 32.73], [-0.52, 8.22, 30.63], [-2.39, 6.47, 30.43], [1.61, 6.79, 30.63], [-0.28, 2.36, 30.64], [-2.53, 5.38, 28.13], [-0.54, 4.31, 29.11], [-0.48, 9.67, 28.45], [1.58, 5.51, 28.39]], "relaxed_positions_A": [[0.0, 5.79, 7.37], [-2.05, 8.68, 7.39], [0.01, 2.9, 10.26], [2.04, 5.79, 10.23], [0.0, 0.0, 13.17], [2.05, 2.89, 13.17], [0.0, 2.89, 16.06], [-2.05, 5.79, 16.06], [0.0, 0.0, 18.95], [-2.05, 8.68, 18.95], [-0.05, 2.9, 21.75], [-2.06, 5.91, 21.94], [4.02, 5.85, 24.92], [-1.0, 8.61, 26.49], [-4.09, 5.79, 7.37], [2.05, 8.68, 7.39], [0.01, 8.69, 10.26], [-2.05, 5.79, 10.23], [0.0, 5.79, 13.17], [-2.05, 2.89, 13.17], [0.0, 8.68, 16.06], [2.05, 5.79, 16.06], [0.0, 5.79, 18.95], [2.05, 8.68, 18.95], [0.07, 8.65, 21.87], [2.03, 5.64, 21.91], [-0.06, 5.65, 25.11], [-1.94, 2.86, 24.47], [-2.51, 5.51, 45.98], [-0.38, 4.36, 45.19], [-0.63, 10.27, 45.15], [1.51, 5.44, 46.38], [-0.48, 2.39, 43.67], [1.74, 6.36, 44.0], [-2.39, 6.77, 43.72], [-0.24, 8.19, 43.65], [1.67, 5.31, 41.59], [-0.39, 9.57, 41.52], [-0.44, 3.81, 41.5], [-2.5, 5.36, 41.5], [-0.44, 8.2, 39.37], [-2.46, 6.68, 39.34], [1.65, 6.69, 39.33], [-0.36, 2.43, 39.3], [-2.41, 5.33, 37.18], [-0.41, 3.78, 37.14], [-0.4, 9.58, 37.15], [1.6, 5.31, 37.11], [-0.44, 2.42, 34.99], [1.64, 6.68, 34.96], [-2.44, 6.69, 34.95], [-0.36, 8.22, 34.92], [1.68, 5.35, 32.81], [-0.41, 9.59, 32.76], [-0.38, 3.79, 32.78], [-2.48, 5.31, 32.7], [-0.52, 8.22, 30.6], [-2.38, 6.48, 30.4], [1.62, 6.79, 30.63], [-0.27, 2.37, 30.61], [-2.5, 5.36, 28.1], [-0.5, 4.3, 29.07], [-0.47, 9.66, 28.42], [1.6, 5.52, 28.37]], "largest_force_eV_per_A": 0.019}, "notes_on_the_results": {"warnings": ["The joined cell has rearranged, moving an atom of Cl in CsCl by 2.0 Å, and another search could end elsewhere."]}, "run_times": ["structure search with the learned potential PET-MAD and D3 (64 atoms): 198 s on 16 vCPUs (AMD EPYC).", "r²SCAN+rVV10 potentials and edges of a bulk crystal in our DFT code, 2 runs (2 to 8 atoms): 5 to 8 s each on 16 vCPUs (AMD EPYC).", "HSE06 band edges of a bulk crystal in our DFT code, 2 runs (2 to 8 atoms): 5 to 17 s each on 16 vCPUs (AMD EPYC).", "r²SCAN+rVV10 relaxation of a slab in our DFT code, 3 runs (28 to 64 atoms): 40 to 316 s each on 16 vCPUs (Intel Xeon).", "r²SCAN+rVV10 single point of a slab in our DFT code, 3 runs (28 to 64 atoms): 28 to 122 s each on 16 vCPUs (Intel Xeon)."]}